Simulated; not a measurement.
{"material": "amorphous Ge₂₀Si₁₄Te₃₈.₃S₂₇.₇", "family": "chalcogenide glasses", "design": {"Ge": 20, "As": 0, "Sb": 0, "Si": 14, "Ga": 0, "chalcogens": {"Te": 58, "S": 42}}, "nominal_atomic_percent": {"Ge": 20, "Si": 14, "Te": 38.28, "S": 27.72}, "method": "One small cell of this glass, which a learned potential quenched from the melt. r²SCAN-D3 in the DFT code relaxed the atoms without spin, in a cell whose volume the potential had set, and HSE06 was run on the result. A gap lies between a cell's highest filled and lowest empty levels at Γ. The gap without tail states leaves about four orbitals per hundred atoms out of each band. The formation energy is from the elements' crystals, with no correction. The quench is many orders of magnitude faster than any real melt's, and the glass has no hydrogen or pores, so a deposited film may be denser or lighter. This composition may crystallise or unmix when it is really melted. In tests r²SCAN-D3 lowered the potential's resting cells by 20 to 75 meV/atom, so the potential's structures are approximate.", "check_against_measurements": "None of these values has been checked against measurements.", "atoms_in_the_cell": {"Ge": 16, "S": 22, "Si": 11, "Te": 30}, "shows_crystalline_order": false, "formation_energy_ev_per_atom": -0.215, "r2scan_gap_ev": 0.922, "r2scan_gap_without_tail_states_ev": 1.398, "hse06_gap_ev": 1.305, "hse06_gap_without_tail_states_ev": 1.852, "relaxation": {"converged": true, "steps": 10, "energy_change_ev": -1.52, "largest_force_left_ev_per_angstrom": 0.045}, "structure_from_the_learned_potential": {"cubic_cell_side_angstrom": 13.788, "positions_angstrom": {"Ge": [[1.137, 5.802, 1.373], [6.922, 7.998, 8.499], [9.218, 9.97, 1.592], [0.473, 4.127, 9.757], [11.649, 9.393, 4.92], [6.657, 3.456, 0.882], [0.926, 7.883, 13.724], [1.06, 9.808, 6.968], [10.249, 4.647, 11.906], [6.689, 3.032, 12.21], [7.692, 4.394, 7.122], [3.765, 3.964, 2.607], [7.158, 2.1, 4.389], [1.391, 4.453, 5.574], [7.605, 5.73, 9.223], [0.211, 7.571, 7.65]], "S": [[13.102, 3.686, 5.226], [2.297, 2.899, 10.573], [5.777, 11.969, 8.455], [4.316, 8.889, 3.306], [9.729, 12.4, 5.137], [5.601, 10.966, 1.234], [2.899, 10.874, 10.292], [11.89, 12.369, 2.358], [6.714, 10.746, 4.79], [10.75, 1.437, 3.329], [2.328, 2.383, 5.476], [13.567, 2.232, 8.55], [0.087, 11.429, 8.221], [7.701, 8.425, 2.496], [0.433, 1.412, 2.644], [0.752, 13.507, 10.864], [9.029, 13.15, 8.915], [13.22, 0.142, 5.435], [2.638, 0.121, 8.279], [5.25, 8.664, 9.891], [8.185, 13.024, 2.311], [6.538, 0.094, 5.422]], "Si": [[6.2, 9.816, 2.945], [7.747, 12.543, 4.371], [4.074, 9.433, 1.241], [4.445, 10.351, 8.91], [1.367, 1.302, 9.563], [10.115, 13.211, 3.212], [8.309, 1.368, 9.142], [12.582, 0.32, 3.398], [0.4, 1.906, 4.742], [7.621, 11.637, 9.51], [1.663, 12.331, 9.331]], "Te": [[4.514, 7.456, 13.535], [12.182, 8.396, 13.34], [5.822, 5.209, 11.049], [5.408, 0.873, 11.514], [8.973, 5.989, 13.748], [1.792, 10.247, 0.679], [5.508, 3.5, 6.043], [12.042, 6.984, 6.073], [2.071, 5.66, 7.799], [13.198, 7.846, 10.124], [5.687, 5.726, 1.875], [8.506, 6.243, 5.472], [12.537, 4.825, 1.556], [5.359, 1.642, 2.26], [10.126, 6.109, 9.776], [2.534, 3.932, 0.256], [1.822, 7.244, 11.344], [12.685, 4.05, 12.679], [7.261, 11.568, 12.002], [0.383, 10.084, 4.51], [8.682, 9.286, 12.735], [11.332, 8.358, 2.3], [9.151, 2.18, 11.477], [6.138, 7.527, 6.051], [9.135, 3.725, 1.572], [8.9, 9.683, 8.575], [5.827, 1.785, 8.923], [3.622, 9.81, 6.616], [9.531, 2.562, 7.307], [2.105, 6.253, 3.832]]}}, "structure_relaxed_by_dft": {"cubic_cell_side_angstrom": 13.788, "positions_angstrom": {"Ge": [[1.219, 5.634, 0.986], [6.889, 8.045, 8.604], [9.528, 9.987, 1.404], [0.371, 4.125, 9.627], [11.7, 9.514, 4.561], [6.704, 3.491, 0.889], [1.071, 7.8, 13.523], [1.034, 9.885, 6.979], [10.233, 4.447, 11.703], [6.427, 3.006, 12.25], [7.667, 4.509, 7.18], [3.788, 4.058, 2.623], [7.155, 2.086, 4.532], [1.271, 4.708, 5.261], [7.544, 5.753, 9.314], [0.155, 7.666, 7.556]], "S": [[13.046, 3.778, 5.023], [2.258, 2.891, 10.262], [5.888, 11.939, 8.585], [4.637, 8.608, 3.385], [9.602, 12.559, 5.481], [5.676, 10.997, 1.514], [2.978, 11.078, 10.482], [11.793, 12.319, 2.681], [6.71, 10.709, 5.022], [10.79, 1.462, 3.558], [2.36, 2.7, 5.242], [13.275, 2.185, 8.624], [0.005, 11.211, 8.488], [8.055, 8.572, 2.616], [0.412, 1.353, 2.601], [0.642, 13.528, 10.891], [8.98, 13.233, 8.961], [13.39, 0.26, 5.522], [2.371, 0.029, 8.142], [5.222, 8.694, 9.98], [8.173, 13.028, 2.591], [6.29, 0.139, 5.485]], "Si": [[6.43, 9.793, 3.131], [7.627, 12.575, 4.645], [4.336, 9.312, 1.381], [4.433, 10.451, 9.061], [1.187, 1.27, 9.467], [10.055, 13.264, 3.539], [8.09, 1.392, 9.07], [12.616, 0.311, 3.517], [0.443, 2.014, 4.67], [7.721, 11.591, 9.64], [1.565, 12.313, 9.414]], "Te": [[4.988, 7.457, 13.57], [12.406, 8.695, 13.232], [5.66, 5.149, 10.969], [5.237, 0.8, 11.638], [9.085, 5.802, 13.578], [2.082, 10.036, 0.647], [5.513, 3.476, 6.199], [11.896, 7.231, 6.096], [2.038, 5.824, 7.492], [13.123, 7.628, 10.072], [5.896, 5.841, 1.846], [8.314, 6.42, 5.546], [12.645, 4.507, 1.093], [5.391, 1.767, 2.327], [10.119, 6.045, 9.695], [2.827, 3.807, 0.124], [1.817, 6.945, 11.149], [12.547, 3.373, 12.396], [7.454, 11.44, 12.141], [0.463, 10.283, 4.534], [9.002, 9.173, 12.595], [11.478, 8.116, 2.03], [8.845, 2.138, 11.533], [5.873, 7.47, 6.284], [9.224, 3.712, 1.578], [8.941, 9.666, 8.543], [5.59, 1.748, 8.955], [3.57, 10.211, 6.722], [9.426, 2.583, 7.32], [1.697, 6.499, 3.421]]}}, "run_times": ["a learned potential's quench at 0.5 K/ps in LAMMPS, 4 melts to a run, 4 runs (400 atoms): 4,849 to 5,471 s each on 4 vCPUs (AMD EPYC).", "a learned potential's quench of 6 small cells in LAMMPS (79 atoms): 173 s on 4 vCPUs (AMD EPYC).", "r²SCAN-D3 relaxation, 6 runs (79 to 81 atoms): 61 to 202 s each on 16 vCPUs (AMD EPYC).", "r²SCAN-D3 single point, 6 runs (79 to 81 atoms): 8 to 12 s each on 16 vCPUs (AMD EPYC).", "HSE06 single point, 6 runs (79 to 81 atoms): 22 to 37 s each on 16 vCPUs (AMD EPYC)."]}